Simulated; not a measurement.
{"film": "amorphous In–Ga oxide (In:Ga = 1:2)", "defect": "an added N₂ molecule", "series": "N₂ molecules in amorphous In–Ga oxide (In:Ga = 1:2), from site to site", "method": "Plane-wave PAW DFT in our DFT code, at the one k-point (¼, ¼, ¼) and at the film's own fixed lattice. r²SCAN found the structures, with the middle of a smooth cutoff at 330 eV in the searches and then at 540 eV. HSE06, DD-PBE0 and HISS are single points at those structures, at 510 eV. DD-PBE0 has 1/ε∞ = 0.284 of exact exchange, by the film's calculated ε∞, and HISS is a double range-separated hybrid. An even number of electrons was relaxed without spin, and then tested for a lower magnetic state in r²SCAN, but not in the hybrids. \"HSE06, relaxed\" is no single point, but has each structure converged again in HSE06. At each charge DFT relaxed starting structures about the site. Where a first round of those gave a form of the wanted sort, with an even number of electrons, a learned potential proposed more. The lowest form of that sort was taken, which needn't be the lowest in the cell. Where hops were searched, it then settled, step by step, into any lower minimum that it reaches with its charge kept, either over less than 0.2 eV or, if that minimum is no hop away, by a way no higher than its lowest hop. The film wasn't annealed about it. Only whole, neutral N₂ was searched. The first starts lay within about 3.5 Å of the chosen O, and were followed wherever they relaxed to. No dispersion correction was added, which would lower a molecule's energy in the film. Its turning and rattling are treated as harmonic vibrations, which is crude in a wide void. A formation energy counts from the free molecule at rest. The edges are from a 2×2×2 mesh through Γ. Electrons that spread over more than a quarter of the atoms are the band's, and give no value. Atoms' charges and spins, lengths and harmonic wavenumbers are r²SCAN's, the last with all but the defect's own atoms held. A free energy adds the ideal gases, those atoms' modes and an O₂'s spin states, less the chosen O's three modes for each O of the film that those atoms include or replace, and no other change in the film's vibrations or edges. To see whether the glass itself had relaxed, each of r²SCAN's forms was undone and relaxed, which can miss a gain. A form one hop away wasn't, and may include one. It's the end of a hop that was recorded, and others may end lower. In, Ga and Zn count as bonded to O, F or N within 2.65, 2.35 and 2.5 Å, and to Cl within 0.35 more. Two anions are bonded within 2.1 Å, or 2.3 with Cl. A metal's count of O leaves out an added O₂. Its bond to O is broken or made if it passes that length by 0.15 Å on both sides. Coordinates are in Å from the middle of the defect's anions, or from the O that has most of a lone hole, as are a form's distances to the chosen site and to other forms. The film's change leaves out any atom that is added or taken out, with its bonds.", "film's_making": "The film is modelled by 8 cubic, periodic and stoichiometric cells of 180 atoms, with no surface and no hydrogen of their own. A learned potential cooled each from a melt, at 10 K/ps from 1,900 to 700 K, at no pressure. r²SCAN relaxed the cells to zero pressure, though a cube keeps a shear stress of about 1 GPa, and aged them: it put a vacancy (neutral, and +2) or a proton at each O, or a hydride beside each metal atom, relaxed, undid that and relaxed again, and kept any form that was over 0.04 eV lower with no O–O or metal–metal bond. A wider search can still find lower ones. A sputtered or ALD film isn't made so, and its structure may differ.", "known_errors": "At 30 sites of ten such defects in three compositions, r²SCAN's search was repeated with up to twice the starts and other random shakes. Of their 55 forms, 51 kept their energy within 0.05 eV. The other four differed by 0.3 to 0.5 eV (20 to 35% of r²SCAN's mean gap), two each way, so a search can miss a lower form. In cells four times as large, relaxed again in r²SCAN at the lower cutoff and with no new search, 55 formation energies moved by 0.13 eV, and 39 levels by 0.12 (root mean squares; both about 9% of that gap). Those of charged added O, of two holes and of two trapped electrons moved by up to 0.5. At the same structures, 16 r²SCAN levels differed in VASP by 0.04 eV, and 47 formation energies by 0.08 (root mean squares; 3 and 6% of that gap).", "lab_check": "No energy or level of this defect in an amorphous film was compared with a measurement, so those and their trends with composition are unchecked.", "cell": {"atoms": "In24 Ga48 O108", "side_Å": 12.97, "film's_density_g/cm³": 5.82}, "site": "cell 3, site 79, an O that was chosen beside its cell's widest void", "cell's_gap_eV": {"r²SCAN": 1.88, "HSE06": 2.96, "DD-PBE0": 3.99, "HISS": 3.95, "HSE06, relaxed": 3.03}, "charges": [{"charge": "0", "starting_structures": "27, of which 2 went to another place or bonding", "it_is": "an N₂ molecule", "bonds": ["N–N at 1.096 Å"], "its_anions": [{"atom": "N", "its_metals_(and_how_many_O_each_has)": "none", "Bader_charge_e": -0.08}, {"atom": "N", "its_metals_(and_how_many_O_each_has)": "none", "Bader_charge_e": -0.04}], "from_the_chosen_site_Å": 2.43, "film's_change": {"furthest_move": "O by 1.38 Å", "move_over_0.5_Å": "1 O", "bonds_broken": "1 In–O and 2 Ga–O", "bonds_made": "2 Ga–O"}, "atoms_within_3.5_Å_xyz": "N 0.37 0.32 0.24; N -0.37 -0.32 -0.24; O -2.05 1.22 1.19; O -0.16 2.63 -0.86; Ga 2.32 -1.15 -1.10; O 0.83 -2.13 -1.64; O -0.38 -2.44 1.41; Ga -0.76 2.58 0.94; O 0.33 0.52 -2.80; O 0.65 -0.13 2.79; Ga 1.21 -1.69 2.06; O 2.68 0.64 -1.11; O 2.42 -1.65 0.69; Ga -0.98 1.76 -2.33; Ga -0.27 -1.25 -2.89; O -2.54 0.79 -1.85; Ga -3.23 0.46 -0.12; O -3.04 -1.37 0.32", "its_own_atoms'_wavenumbers_cm⁻¹": [2359, 305, 285, 249, 227, 131], "formation_energy_eV": {"r²SCAN": 1.7, "HSE06": 2.01, "DD-PBE0": 1.92, "HISS": 1.68, "HSE06, relaxed": 2.0}, "to_add_for_a_free_energy_eV": {"against": "1 bar of N₂", "100 °C": 0.64}}], "notes": ["At charge 0, the film doesn't go back once the defect is undone, but in r²SCAN stays 0.33 eV over where it began."], "note_on_the_runs": "A run of rough relaxations has up to four, with the time of all and the steps of the longest.", "run_times": ["rough r²SCAN relaxations of a search, in our DFT code, 8 runs (180 to 182 atoms): 273 to 1,055 s each on 4 vCPUs (AMD EPYC, Intel Xeon).", "relaxations with a learned potential, and not DFT (182 atoms): 8 s on one shared H100.", "r²SCAN relaxation and single point, in our DFT code, 3 runs (180 to 182 atoms): 154 to 326 s each on 8 vCPUs (AMD EPYC, Intel Xeon).", "single points in HSE06, DD-PBE0, HISS, with the search for lower states, in our DFT code (182 atoms): 42 s on one H100.", "HSE06 relaxation and single point, in our DFT code (182 atoms): 24 s on one H100.", "r²SCAN force constants by finite differences, in our DFT code, 2 runs (180 to 182 atoms): 273 to 1,104 s each on 8 vCPUs (AMD EPYC, Intel Xeon).", "the molecule N₂ in each method, with its modes, in our DFT code (2 atoms): 132 s on 8 vCPUs (AMD EPYC).", "rough r²SCAN relaxations of a search, in our DFT code (180 atoms): 57 s on 8 vCPUs (AMD EPYC).", "single points in HSE06, DD-PBE0, HISS, with the search for lower states, in our DFT code (180 atoms): 37 s on one H200.", "HSE06 relaxation and single point, in our DFT code (180 atoms): 19 s on one H200.", "single points in r²SCAN, HSE06, DD-PBE0, HISS, with the search for lower states, in our DFT code (180 atoms): 122 s on one H200.", "single points in HSE06, with the search for lower states, in our DFT code (180 atoms): 35 s on one H200."]}